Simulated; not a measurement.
{"formula": "Zr6PdIn2", "space_group": "P-62m", "property": "Bader charges", "method": {"name": "r²SCAN, with Bader's analysis of the density", "program": "our DFT code", "known_error": "In our tests on over 100 crystals, our DFT code's and VASP's mean charges of an element differed by 0.01 e in the median, and by about 0.3 e at most, in perchlorates, where our DFT code's match a calculation with all the electrons."}, "notes": ["Sites are numbered by element in the order of the structure's list, and are given only where an element's atoms differ by 0.05 e or more.", "A Bader charge is not an oxidation state: in a salt it's usually smaller, and in an alloy it also counts how the atoms share the space.", "Our own script averages the atoms' charges, and gives any maximum of the density on a bond between two like atoms of a non-metal or metalloid to those atoms.", "Electrons between the atoms, as in an electride, count as an atom's unless the density has a maximum there."], "caution": "The crystal's structure or ground state is in some doubt; see the notes after the results.", "structure": {"cell": {"a": 8.184, "c": 3.45}, "sites": [["Zr", "3f", 0.3965, 0, 0], ["Zr", "3g", 0.7422, 0, 0.5], ["Pd", "1a", 0, 0, 0], ["In", "2d", "1/3", "2/3", 0.5]], "relaxed_in": "r²SCAN", "starting_structure": "a guess, made by putting other elements into a known structure and scaling its cell"}, "values": {"mean_charges_e": {"Zr": 0.9, "Pd": -2.24, "In": -1.58}, "charges_of_unlike_sites_e": {"Zr1": 0.85, "Zr2": 0.94}, "mean_basin_volumes_Å3": {"Zr": 19.3, "Pd": 26.3, "In": 28.9}}, "ground_state": {"method": "r²SCAN", "program": "our DFT code", "energy_above_hull_meV_per_atom": 37, "magnetic_order": "antiferromagnetic"}, "notes_on_the_results": {"notes": ["The remaining notes are on the crystal's structure and ground state.", "DFT often gives a metal weak moments that the real one lacks, so this one's may not be real."]}, "run_times": {"this_property": ["Our DFT code, r²SCAN single point with Bader charges (18 atoms, 252 k-points, spin-polarised): 3.2 min on 16 vCPUs (AMD EPYC)."]}}